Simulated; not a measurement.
{"series": "Ti clusters on Ti(0001)", "what_changes": "the number of atoms", "about": "These values are gathered from the members' own records, and the series may have further members that aren't given here. A pair of members is compared in the methods that have both. The methods disagree on it if two put it in opposite orders, each by more than any stated margin, and it's otherwise too close to tell if one is within that margin. Signs are counted likewise. A percentage is null where the mean size is within the margin. Agreement between methods doesn't show that they're right.", "quantities": [{"quantity": "binding of the last atom, against a lone adatom, in eV", "methods_and_checks": ["Slab DFT in our DFT code, on the lowest flat and heaped clusters that a search with learned potentials and DFT found. Each semilocal method relaxed those, and any hybrid's or VASP's values are single points. A positive binding is a gain. One that breaks or much stretches a bond of the slab counts as reacted, and is used only where no other was found, or where most clusters react. A cluster is heaped if an atom sits on top of others, or stands over 1.2 Å above one and clearly further from the slab, so an upright one counts. Any other is called flat, and can be tilted, puckered or even three-dimensional. Either may be a saddle. This method missed our own marks against measurements. In r²SCAN+rVV10, dimers' binding on metals had a median error of 47% (0.09 eV; always guessing the measured median gives 34%), too strong in 6 of 14, with the right sign in 10 of 11 changes over 0.1 eV. Lone atoms' binding, nearly all on metals, had a median error of 26% (0.53 eV; always guessing the measured median gives 15%), too strong in 21 of 26, with the right sign in 48 of 62 changes over 0.1 eV. Whether the flat cluster of six is the lower gave the observed wetting in 50 of 59 pairs, and wrongly said 'wets' in 9 and 'does not wet' in 0, while guessing that metals alone are wetted gets 50. No nitride, silica or passivated face was among these. The search can miss a form's lowest cluster, and the slab, its mesh or a sheet's cell can be too small. A search of twice the effort from another seed, on 25 random pairs whose surface mostly stays intact, ended over 0.1 eV lower for 8 of 129 structures and as much higher for 1 (by at most 1.2 eV, or 11% of that one's binding against free atoms). It found 6 forms that the first hadn't, and missed 3. With a denser mesh (and a metal one layer thicker) or a wider sheet, the binding per atom of 12 clusters of four against free atoms moved by at most 0.09 eV (2%). Heaped less flat moved by at most 0.11 eV (10% of its mean size), but for one case whose new search missed the lowest heap, by 2.0 eV."], "members": [{"member": "2 atoms", "note": "Its own record lists doubts.", "PBEsol": 0.28, "r²SCAN+rVV10": 0.01, "RPBE": 0.26}, {"member": "3 atoms", "note": "Its own record lists doubts.", "PBEsol": 0.93, "r²SCAN+rVV10": 0.25, "RPBE": 0.72}, {"member": "4 atoms", "note": "Its own record lists doubts.", "PBEsol": 0.27, "r²SCAN+rVV10": 0.18, "RPBE": 0.21}, {"member": "5 atoms", "note": "Its own record lists doubts.", "PBEsol": 0.59, "r²SCAN+rVV10": 0.21, "RPBE": 0.44}, {"member": "6 atoms", "note": "Its own record lists doubts.", "PBEsol": 0.6, "r²SCAN+rVV10": 0.45, "RPBE": 0.64}], "agreement": {"margin": 0.05, "all methods": {"on_each_member's_sign": {"agree": 4, "disagree": 0, "too_close_to_tell": 1}, "on_each_pair's_order": {"agree": 5, "disagree": 1, "too_close_to_tell": 4}}, "r²SCAN+rVV10 against PBEsol": {"on_each_member's_sign": {"agree": 4, "disagree": 0, "too_close_to_tell": 1}, "on_each_pair's_order": {"agree": 5, "disagree": 1, "too_close_to_tell": 4}, "mean_difference": -0.314, "mean_absolute_difference_as_percent_of_the_mean_size": 58.8, "mean_absolute_difference_in_changes_between_members_as_percent_of_their_mean_size": 86.0}, "RPBE against PBEsol": {"on_each_member's_sign": {"agree": 5, "disagree": 0}, "on_each_pair's_order": {"agree": 8, "disagree": 0, "too_close_to_tell": 2}, "mean_difference": -0.08, "mean_absolute_difference_as_percent_of_the_mean_size": 18.0, "mean_absolute_difference_in_changes_between_members_as_percent_of_their_mean_size": 38.4}}}, {"quantity": "energy per atom over the bulk metal, in eV", "methods_and_checks": ["Slab DFT in our DFT code, on the lowest flat and heaped clusters that a search with learned potentials and DFT found. Each semilocal method relaxed those, and any hybrid's or VASP's values are single points. A positive binding is a gain. One that breaks or much stretches a bond of the slab counts as reacted, and is used only where no other was found, or where most clusters react. A cluster is heaped if an atom sits on top of others, or stands over 1.2 Å above one and clearly further from the slab, so an upright one counts. Any other is called flat, and can be tilted, puckered or even three-dimensional. Either may be a saddle. This method missed our own marks against measurements. In r²SCAN+rVV10, dimers' binding on metals had a median error of 47% (0.09 eV; always guessing the measured median gives 34%), too strong in 6 of 14, with the right sign in 10 of 11 changes over 0.1 eV. Lone atoms' binding, nearly all on metals, had a median error of 26% (0.53 eV; always guessing the measured median gives 15%), too strong in 21 of 26, with the right sign in 48 of 62 changes over 0.1 eV. Whether the flat cluster of six is the lower gave the observed wetting in 50 of 59 pairs, and wrongly said 'wets' in 9 and 'does not wet' in 0, while guessing that metals alone are wetted gets 50. No nitride, silica or passivated face was among these. The search can miss a form's lowest cluster, and the slab, its mesh or a sheet's cell can be too small. A search of twice the effort from another seed, on 25 random pairs whose surface mostly stays intact, ended over 0.1 eV lower for 8 of 129 structures and as much higher for 1 (by at most 1.2 eV, or 11% of that one's binding against free atoms). It found 6 forms that the first hadn't, and missed 3. With a denser mesh (and a metal one layer thicker) or a wider sheet, the binding per atom of 12 clusters of four against free atoms moved by at most 0.09 eV (2%). Heaped less flat moved by at most 0.11 eV (10% of its mean size), but for one case whose new search missed the lowest heap, by 2.0 eV."], "members": [{"member": "2 atoms", "note": "Its own record lists doubts.", "PBEsol": 0.6, "r²SCAN+rVV10": 0.67, "RPBE": 0.58}, {"member": "3 atoms", "note": "Its own record lists doubts.", "PBEsol": 0.33, "r²SCAN+rVV10": 0.59, "RPBE": 0.38}, {"member": "4 atoms", "note": "Its own record lists doubts.", "PBEsol": 0.37, "r²SCAN+rVV10": 0.57, "RPBE": 0.41}, {"member": "5 atoms", "note": "Its own record lists doubts.", "PBEsol": 0.32, "r²SCAN+rVV10": 0.55, "RPBE": 0.38}, {"member": "6 atoms", "note": "Its own record lists doubts.", "PBEsol": 0.29, "r²SCAN+rVV10": 0.49, "RPBE": 0.33}], "agreement": {"margin": 0.04, "all methods": {"on_each_member's_sign": {"agree": 5, "disagree": 0}, "on_each_pair's_order": {"agree": 5, "disagree": 0, "too_close_to_tell": 5}}, "r²SCAN+rVV10 against PBEsol": {"on_each_member's_sign": {"agree": 5, "disagree": 0}, "on_each_pair's_order": {"agree": 5, "disagree": 0, "too_close_to_tell": 5}, "mean_difference": 0.192, "mean_absolute_difference_as_percent_of_the_mean_size": 50.3, "mean_absolute_difference_in_changes_between_members_as_percent_of_their_mean_size": 61.2}, "RPBE against PBEsol": {"on_each_member's_sign": {"agree": 5, "disagree": 0}, "on_each_pair's_order": {"agree": 5, "disagree": 0, "too_close_to_tell": 5}, "mean_difference": 0.034, "mean_absolute_difference_as_percent_of_the_mean_size": 11.0, "mean_absolute_difference_in_changes_between_members_as_percent_of_their_mean_size": 25.4}}}, {"quantity": "heaped less flat, for the whole cluster (positive if flat is lower), in eV", "methods_and_checks": ["Slab DFT in our DFT code, on the lowest flat and heaped clusters that a search with learned potentials and DFT found. Each semilocal method relaxed those, and any hybrid's or VASP's values are single points. A positive binding is a gain. One that breaks or much stretches a bond of the slab counts as reacted, and is used only where no other was found, or where most clusters react. A cluster is heaped if an atom sits on top of others, or stands over 1.2 Å above one and clearly further from the slab, so an upright one counts. Any other is called flat, and can be tilted, puckered or even three-dimensional. Either may be a saddle. This method missed our own marks against measurements. In r²SCAN+rVV10, dimers' binding on metals had a median error of 47% (0.09 eV; always guessing the measured median gives 34%), too strong in 6 of 14, with the right sign in 10 of 11 changes over 0.1 eV. Lone atoms' binding, nearly all on metals, had a median error of 26% (0.53 eV; always guessing the measured median gives 15%), too strong in 21 of 26, with the right sign in 48 of 62 changes over 0.1 eV. Whether the flat cluster of six is the lower gave the observed wetting in 50 of 59 pairs, and wrongly said 'wets' in 9 and 'does not wet' in 0, while guessing that metals alone are wetted gets 50. No nitride, silica or passivated face was among these. The search can miss a form's lowest cluster, and the slab, its mesh or a sheet's cell can be too small. A search of twice the effort from another seed, on 25 random pairs whose surface mostly stays intact, ended over 0.1 eV lower for 8 of 129 structures and as much higher for 1 (by at most 1.2 eV, or 11% of that one's binding against free atoms). It found 6 forms that the first hadn't, and missed 3. With a denser mesh (and a metal one layer thicker) or a wider sheet, the binding per atom of 12 clusters of four against free atoms moved by at most 0.09 eV (2%). Heaped less flat moved by at most 0.11 eV (10% of its mean size), but for one case whose new search missed the lowest heap, by 2.0 eV."], "members": [{"member": "4 atoms", "note": "Its own record lists doubts.", "PBEsol": 2.31, "RPBE": 1.92}, {"member": "5 atoms", "note": "Its own record lists doubts.", "PBEsol": 1.63, "r²SCAN+rVV10": 1.3, "RPBE": 1.31}, {"member": "6 atoms", "note": "Its own record lists doubts.", "PBEsol": 0.32, "RPBE": 0.32}], "agreement": {"margin": 0.05, "all methods": {"on_each_member's_sign": {"agree": 3, "disagree": 0}, "on_each_pair's_order": {"agree": 3, "disagree": 0}}, "RPBE against PBEsol": {"on_each_member's_sign": {"agree": 3, "disagree": 0}, "on_each_pair's_order": {"agree": 3, "disagree": 0}, "mean_difference": -0.237, "mean_absolute_difference_as_percent_of_the_mean_size": 16.7, "mean_absolute_difference_in_changes_between_members_as_percent_of_their_mean_size": 19.6}}}]}